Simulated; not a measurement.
{"series": "Wet etching of Ga(OH)₂(H₂O)–PH₂ by water", "what_changes": "the number of explicit waters", "about": "These values are gathered from the members' own records, and the series may have further members that aren't given here. A pair of members is compared in the methods that have both. The methods disagree on it if two put it in opposite orders, each by more than any stated margin, and it's otherwise too close to tell if one is within that margin. Signs are counted likewise. A percentage is null where the mean size is within the margin. Agreement between methods doesn't show that they're right.", "quantities": [{"quantity": "the free-energy barrier at 25 °C, in kJ/mol, as the largest rise from the separate reactants, their complex or an intermediate", "methods_and_checks": ["Each cluster is a free molecule, whose name gives the bond that breaks after a dash, or as atoms 1 and 2 of its SMILES, and one step's rate isn't a film's etch rate. The functionals' values are def2-TZVPD single points by PySCF 2.15.1, in SMD water unless another continuum is named, on B3LYP-D4's structures, which a learned potential proposed, and with B3LYP-D4's vibrations. Any CCSD(T) is Psi4 1.11's DLPNO, with MP2's correction to the basis limit and ωB97M-V's solvation. The separate reactants are the cluster alone, and the etchant with its waters, each at 1 mol/L but for water, which is pure. Every method's barrier is along the path whose top is the lowest found by ωB97M-V, though it may start from a minimum beside that path, and every method's highest free energy is on that same path, which needn't be the lowest by the other methods. These calculations missed their check against measurements. ωB97M-V's barriers are 13 kJ/mol (17%) off on average for molecules in water, and order 49 of 53 clearly different pairs rightly, but its differences are about as far off as the measured ones are large. Against films' etch rates it's 27 kJ/mol (30%) off for Si, Ge and their compounds, and 44 (54%) too low for metals' oxides. It orders only 24 of 35 clear pairs of films rightly, and wrongly makes nitride faster than silica in dilute HF, and Ge slower than Si in H₂O₂.", "A metal starts with at most four neighbours here, fewer than it has in many solids, and so may react far more easily than its film. Its levels include its uptake of water, which is taken to be fast, so they aren't like for like with a nonmetal's. It can take up only the case's own few waters, which it shares with any second metal, so it may still have too few."], "members": [{"member": "no further water molecules", "note": "Hydrolysis.", "ωB97M-V": 87.4, "PBE0-D3(BJ)": 69.3, "r²SCAN-D4": 64.3, "LC-ωPBE-D3(BJ)": 74.0, "CCSD(T)": 92.4, "ωB97M-V in C-PCM": 85.2}, {"member": "1 further water molecule", "note": "Hydrolysis.", "ωB97M-V": 75.2, "PBE0-D3(BJ)": 60.1, "r²SCAN-D4": 56.1, "LC-ωPBE-D3(BJ)": 60.7, "CCSD(T)": 81.2, "ωB97M-V in C-PCM": 77.3}, {"member": "2 further water molecules", "note": "Hydrolysis.", "ωB97M-V": 70.5, "PBE0-D3(BJ)": 57.8, "r²SCAN-D4": 53.6, "LC-ωPBE-D3(BJ)": 56.0, "CCSD(T)": 76.2, "ωB97M-V in C-PCM": 73.0}, {"member": "3 further water molecules", "note": "Hydrolysis.", "ωB97M-V": 71.9, "PBE0-D3(BJ)": 58.0, "r²SCAN-D4": 55.0, "LC-ωPBE-D3(BJ)": 56.9, "CCSD(T)": 73.0, "ωB97M-V in C-PCM": 74.9}, {"member": "4 further water molecules", "note": "Hydrolysis.", "ωB97M-V": 74.8, "PBE0-D3(BJ)": 63.0, "r²SCAN-D4": 59.1, "LC-ωPBE-D3(BJ)": 60.3, "ωB97M-V in C-PCM": 77.8}, {"member": "6 further water molecules", "note": "Hydrolysis.", "ωB97M-V": 67.7, "PBE0-D3(BJ)": 55.0, "r²SCAN-D4": 51.4, "LC-ωPBE-D3(BJ)": 51.2, "ωB97M-V in C-PCM": 69.8}], "agreement": {"margin": 4.0, "all methods": {"on_each_member's_sign": {"agree": 6, "disagree": 0}, "on_each_pair's_order": {"agree": 8, "disagree": 0, "too_close_to_tell": 7}}, "PBE0-D3(BJ) against ωB97M-V": {"on_each_member's_sign": {"agree": 6, "disagree": 0}, "on_each_pair's_order": {"agree": 8, "disagree": 0, "too_close_to_tell": 7}, "mean_difference": -14.1, "mean_absolute_difference_as_percent_of_the_mean_size": 18.8, "mean_absolute_difference_in_changes_between_members_as_percent_of_their_mean_size": 34.5}, "r²SCAN-D4 against ωB97M-V": {"on_each_member's_sign": {"agree": 6, "disagree": 0}, "on_each_pair's_order": {"agree": 8, "disagree": 0, "too_close_to_tell": 7}, "mean_difference": -18.0, "mean_absolute_difference_as_percent_of_the_mean_size": 24.1, "mean_absolute_difference_in_changes_between_members_as_percent_of_their_mean_size": 39.3}, "LC-ωPBE-D3(BJ) against ωB97M-V": {"on_each_member's_sign": {"agree": 6, "disagree": 0}, "on_each_pair's_order": {"agree": 10, "disagree": 0, "too_close_to_tell": 5}, "mean_difference": -14.7, "mean_absolute_difference_as_percent_of_the_mean_size": 19.8, "mean_absolute_difference_in_changes_between_members_as_percent_of_their_mean_size": 14.7}, "ωB97M-V in C-PCM against ωB97M-V": {"on_each_member's_sign": {"agree": 6, "disagree": 0}, "on_each_pair's_order": {"agree": 10, "disagree": 0, "too_close_to_tell": 5}, "mean_difference": 1.75, "mean_absolute_difference_as_percent_of_the_mean_size": 3.3, "mean_absolute_difference_in_changes_between_members_as_percent_of_their_mean_size": 25.2}, "CCSD(T) against ωB97M-V": {"on_each_member's_sign": {"agree": 4, "disagree": 0}, "on_each_pair's_order": {"agree": 4, "disagree": 0, "too_close_to_tell": 2}, "mean_difference": 4.45, "mean_absolute_difference_as_percent_of_the_mean_size": 5.8, "mean_absolute_difference_in_changes_between_members_as_percent_of_their_mean_size": 28.5}}}, {"quantity": "the path's highest free energy above the separate reactants at 25 °C, in kJ/mol", "methods_and_checks": ["Each cluster is a free molecule, whose name gives the bond that breaks after a dash, or as atoms 1 and 2 of its SMILES, and one step's rate isn't a film's etch rate. The functionals' values are def2-TZVPD single points by PySCF 2.15.1, in SMD water unless another continuum is named, on B3LYP-D4's structures, which a learned potential proposed, and with B3LYP-D4's vibrations. Any CCSD(T) is Psi4 1.11's DLPNO, with MP2's correction to the basis limit and ωB97M-V's solvation. The separate reactants are the cluster alone, and the etchant with its waters, each at 1 mol/L but for water, which is pure. Every method's barrier is along the path whose top is the lowest found by ωB97M-V, though it may start from a minimum beside that path, and every method's highest free energy is on that same path, which needn't be the lowest by the other methods. These calculations missed their check against measurements. ωB97M-V's barriers are 13 kJ/mol (17%) off on average for molecules in water, and order 49 of 53 clearly different pairs rightly, but its differences are about as far off as the measured ones are large. Against films' etch rates it's 27 kJ/mol (30%) off for Si, Ge and their compounds, and 44 (54%) too low for metals' oxides. It orders only 24 of 35 clear pairs of films rightly, and wrongly makes nitride faster than silica in dilute HF, and Ge slower than Si in H₂O₂.", "A metal starts with at most four neighbours here, fewer than it has in many solids, and so may react far more easily than its film. Its levels include its uptake of water, which is taken to be fast, so they aren't like for like with a nonmetal's. It can take up only the case's own few waters, which it shares with any second metal, so it may still have too few."], "members": [{"member": "no further water molecules", "ωB97M-V": 87.4, "PBE0-D3(BJ)": 69.1, "r²SCAN-D4": 62.3, "LC-ωPBE-D3(BJ)": 74.0, "CCSD(T)": 92.4, "ωB97M-V in C-PCM": 82.3}, {"member": "1 further water molecule", "ωB97M-V": 75.2, "PBE0-D3(BJ)": 54.8, "r²SCAN-D4": 48.6, "LC-ωPBE-D3(BJ)": 60.7, "CCSD(T)": 81.2, "ωB97M-V in C-PCM": 70.3}, {"member": "2 further water molecules", "ωB97M-V": 69.5, "PBE0-D3(BJ)": 46.4, "r²SCAN-D4": 39.3, "LC-ωPBE-D3(BJ)": 55.0, "CCSD(T)": 76.2, "ωB97M-V in C-PCM": 59.5}, {"member": "3 further water molecules", "ωB97M-V": 66.6, "PBE0-D3(BJ)": 44.8, "r²SCAN-D4": 38.2, "LC-ωPBE-D3(BJ)": 51.8, "CCSD(T)": 72.2, "ωB97M-V in C-PCM": 59.1}, {"member": "4 further water molecules", "ωB97M-V": 65.6, "PBE0-D3(BJ)": 43.9, "r²SCAN-D4": 36.5, "LC-ωPBE-D3(BJ)": 49.8, "ωB97M-V in C-PCM": 59.3}, {"member": "6 further water molecules", "ωB97M-V": 58.5, "PBE0-D3(BJ)": 33.7, "r²SCAN-D4": 28.2, "LC-ωPBE-D3(BJ)": 41.3, "ωB97M-V in C-PCM": 47.6}], "agreement": {"margin": 4.0, "all methods": {"on_each_member's_sign": {"agree": 6, "disagree": 0}, "on_each_pair's_order": {"agree": 12, "disagree": 0, "too_close_to_tell": 3}}, "PBE0-D3(BJ) against ωB97M-V": {"on_each_member's_sign": {"agree": 6, "disagree": 0}, "on_each_pair's_order": {"agree": 12, "disagree": 0, "too_close_to_tell": 3}, "mean_difference": -21.7, "mean_absolute_difference_as_percent_of_the_mean_size": 30.8, "mean_absolute_difference_in_changes_between_members_as_percent_of_their_mean_size": 23.1}, "r²SCAN-D4 against ωB97M-V": {"on_each_member's_sign": {"agree": 6, "disagree": 0}, "on_each_pair's_order": {"agree": 12, "disagree": 0, "too_close_to_tell": 3}, "mean_difference": -28.3, "mean_absolute_difference_as_percent_of_the_mean_size": 40.1, "mean_absolute_difference_in_changes_between_members_as_percent_of_their_mean_size": 21.3}, "LC-ωPBE-D3(BJ) against ωB97M-V": {"on_each_member's_sign": {"agree": 6, "disagree": 0}, "on_each_pair's_order": {"agree": 12, "disagree": 0, "too_close_to_tell": 3}, "mean_difference": -15.0, "mean_absolute_difference_as_percent_of_the_mean_size": 21.3, "mean_absolute_difference_in_changes_between_members_as_percent_of_their_mean_size": 13.2}, "ωB97M-V in C-PCM against ωB97M-V": {"on_each_member's_sign": {"agree": 6, "disagree": 0}, "on_each_pair's_order": {"agree": 12, "disagree": 0, "too_close_to_tell": 3}, "mean_difference": -7.45, "mean_absolute_difference_as_percent_of_the_mean_size": 10.6, "mean_absolute_difference_in_changes_between_members_as_percent_of_their_mean_size": 26.0}, "CCSD(T) against ωB97M-V": {"on_each_member's_sign": {"agree": 4, "disagree": 0}, "on_each_pair's_order": {"agree": 5, "disagree": 0, "too_close_to_tell": 1}, "mean_difference": 5.83, "mean_absolute_difference_as_percent_of_the_mean_size": 7.8, "mean_absolute_difference_in_changes_between_members_as_percent_of_their_mean_size": 8.1}}}]}